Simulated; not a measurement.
{"formula": "Pt2SnSe6", "space_group": "C2/m", "property": "effective masses", "method": {"name": "r²SCAN+rVV10 without spin–orbit coupling or phonons, as the bare bands' conductivity masses, averaged over each edge's carriers at 300 K", "program": "The DFT code and BoltzTraP2 26.3.1", "known_error": "In our tests against HSE06 with spin–orbit coupling, r²SCAN's mean masses were 8% off for the electrons of 12 semiconductors and 13% off for the holes of nine, which were mostly too light."}, "notes": ["A carrier's mass is the harmonic mean over directions.", "The distance to the next band is the least at one k-point, among the states within 0.1 eV of the edge.", "Spin–orbit coupling on its heavy atoms can change the masses markedly.", "Coordinates of k are in the reciprocal axes of the conventional cell."], "caution": "The crystal's structure or ground state is in some doubt; see the notes after the results.", "structure": {"cell": {"a": 11.86, "b": 3.745, "c": 10.378, "beta": 113.6}, "sites": [["Pt", "4i", 0.3312, 0, 0.6642], ["Sn", "2a", 0, 0, 0], ["Se", "4i", 0.0136, 0, 0.2655], ["Se", "4i", 0.3229, 0, 0.4195], ["Se", "4i", 0.3217, 0, 0.9018]], "relaxed_in": "r²SCAN+rVV10", "starting_structure": "a guess, made by putting other elements into another crystal's structure, and relaxing or resizing it with learned potentials"}, "values": {"electron_mass_mₑ": 0.48, "electron_masses_by_direction_mₑ": {"at 16° from [101]": 0.36, "at 8° from [10−1]": 0.54, "along b": 0.63}, "electron_mass_within_layers_mₑ": 0.46, "electron_density_of_states_mass_mₑ": 0.76, "effective_density_of_conduction_states_at_300_K_per_cm3": 1.7e+19, "conduction_bottom_at": "near k = (0, 0.3, 0)", "distance_to_the_next_conduction_band_eV": 0.49, "hole_mass_mₑ": 0.61, "hole_masses_by_direction_mₑ": {"at 6° from a": 0.27, "along b": 1.6, "at 6° from the normal to the ab plane": 1.8}, "hole_mass_within_layers_mₑ": 1.6, "hole_density_of_states_mass_mₑ": 1.1, "effective_density_of_valence_states_at_300_K_per_cm3": 3e+19, "valence_top_at": "Γ", "distance_to_the_next_valence_band_eV": 0.48}, "ground_state": {"method": "r²SCAN+rVV10", "program": "dft", "energy_above_hull_meV_per_atom": 1, "magnetic_order": "none"}, "notes_on_the_results": {"notes": ["The remaining notes are on the crystal's structure and ground state.", "At its size, the gap in r²SCAN+rVV10 is typically 20 to 40% too narrow, by our tests, and can be under half the real one."]}, "run_times": {"this_property": ["r²SCAN+rVV10 single point with band energies, 5 runs (9 atoms, 120 k-points): from 8 s (bands at 82 k-points) to 20 s (bands at 290 k-points) on 16 vCPUs (AMD EPYC), summing to 72 s.", "BoltzTraP2, band interpolation and Boltzmann transport (9 atoms, 4 bands, 594 irreducible k-points): 6 s on 4 vCPUs (Intel Xeon).", "Together these used 20 vCPU-minutes."]}}